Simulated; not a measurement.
{"formula": "Zr2Mn", "space_group": "P-3m1", "property": "magnetocrystalline anisotropy and orbital moments", "method": {"name": "r²SCAN with spin–orbit coupling, in the projected form, by second variation, summed by tetrahedra", "program": "dft", "known_error": "On 20 ferromagnetic metals in our tests, given their measured structures and orders, it had the measured easy direction for 16 and the anisotropy constant within a factor of two for 10, but another order can reverse its sign. r²SCAN has no unique form for spins that can tilt. On 60 random magnets with small cells, in the DFT code but with smearing, older PAW data and coarser k-meshes, the spin–orbit part in its multicollinear form, which we trust less, differed from the projected form's by a median of 21%, and had the other sign for 6. In the projected form, second variation came within 10% of self-consistent runs for 56 of the 58 of those that had both."}, "notes": ["These values belong to the calculated collinear order, which may well not be the real one, and another order would have others.", "The anisotropy is for 0 K, and includes the dipolar energy. We haven't tested the orbital moments against measurements.", "The remaining notes are on the crystal's structure and ground state.", "r²SCAN can give a metal moments that are too large, or that the real one lacks, and can choose the wrong order.", "r²SCAN's large moments on Mn made several metals' volumes over 5% too large in our tests."], "caution": "The crystal's structure or ground state is in some doubt; see the notes after the results.", "structure": {"cell": {"a": 4.811, "c": 3.041}, "sites": [["Zr", "2d", "1/3", "2/3", 0.2773], ["Mn", "1a", 0, 0, 0]], "relaxed_in": "r²SCAN", "starting_structure": "a guess, made by putting other elements into a known structure and scaling its cell"}, "values": {"anisotropy_constant_MJ_per_m3": 0.32, "anisotropy_energy_meV_per_magnetic_atom": 0.12, "easy_axis": "c", "direction_is_clear_of_the_k_point_error": true, "orbital_moments_μB": {"spins along c": {"Zr": -0.012}, "spins along a": {"Zr": -0.009}}}, "ground_state": {"method": "r²SCAN", "program": "dft", "energy_above_hull_meV_per_atom": 169, "magnetic_order": "antiferromagnetic"}, "notes_on_the_results": {"notes": ["In the calculated order, spins are opposed in all of the Mn–Mn pairs at 3.04 Å. The real crystal's pattern can be another.", "Spin–orbit coupling is added to the collinear state by second variation. In r²SCAN the spin moments within atomic spheres are Zr ±0.25, Mn ±3.79 μB.", "The easy axis is c. Spins at right angles to it, along a, cost 0.123 meV per magnetic atom more, so K = 0.323 MJ/m³, to within about 0.004 from the k-points and how they are summed.", "In meV per magnetic atom, the energy along a less that along c is made of +0.174 from spin–orbit coupling in second variation with smearing, +0.003 from removing the smearing and −0.054 from the dipolar fields between the atoms (without a sample's shape). Half the change in each element's spin–orbit energy is Zr +0.040, Mn +0.138. That splits what two elements cause together equally between them, and would add up to the first part if second order were exact.", "Orbital moments are means over a site's atoms, projected on orthogonalised (Löwdin) atomic orbitals, in second variation, and positive where parallel to the atom's spin.", "The dipolar part is summed over the spin density of the run without spin–orbit coupling. It leaves out each atom's field on itself, taking an atom to be all the points that lie nearest to it. With touching spheres as the atoms, it would be −0.051 meV per magnetic atom, in place of −0.054.", "In its projected form, r²SCAN sees the spin density only along the direction that is being tested, so a tilt of the spins away from that direction has no exchange field.", "The finest k-mesh has 3,072 points. The directions' energies are summed on it by tetrahedra, which have no smearing but converge more slowly with the k-mesh. The density, the spin and orbital moments and the elements' shares have a Gaussian smearing of 0.1 eV. The PAW data and the cutoff, of 528 eV, are the defaults of the DFT code.", "The remaining notes are on the crystal's structure and ground state.", "Another structure of this formula, one built by analogy in space group Fd-3m, lies 115 meV per atom below the crystal.", "Against the structure on which the magnetic orders were first compared, the lowest one's relaxation strains the crystal by up to 1.2% and shifts atoms by up to 0.10 Å."]}, "run_times": {"this_property": ["r²SCAN single point (6 atoms, 384 k-points, spin-polarised): 9 s on 4 vCPUs (Intel Xeon).", "NumPy and SciPy, dipolar sum over the spin density: 2 s on 4 vCPUs (Intel Xeon).", "r²SCAN single point with force-theorem magnetic anisotropy, continued from the converged state (6 atoms, 384 k-points, 3,072-point k-mesh for the non-self-consistent bands, spin-polarised): 1.7 min on 4 vCPUs (Intel Xeon).", "Together these used 7.4 vCPU-minutes."]}}